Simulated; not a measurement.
{"property": "local vibrational modes of a defect", "host": "bixbyite In₂O₃", "formula": "In2O3", "defect": "N on a site of O paired with Zn on a site of In", "symbol": "N_O–Zn_In", "charge": "+2", "space_group_of_the_host": "Ia-3", "series": ["Local modes of N on a site of O paired with another defect, in bixbyite In₂O₃", "Local modes of N_O–Zn_In in bixbyite In₂O₃, by charge", "Local modes of N_O–Zn_In(+2) across hosts"], "method": "Every value is calculated by DFT, and not measured, in the plane-wave PAW program VASP 6.6.1, and is in the meta-GGA r²SCAN unless it's under another method's name. The cell has 80 sites, on the lattice of r²SCAN in our DFT code, with one mean-value k-point, a cutoff of 500 eV and the PAW files In_d, N_GW_new, O_GW_new and Zn_GW. Its charge has a uniform background, and its forces no correction for that. Each run began with a rough one in PBEsol, from neutral atoms, whose mismatch in charge can set off a BRMIX warning there. The form and spin that it starts from were the lowest at this charge in HSE06, in a search of many sites, shapes and spins in our DFT code, on an earlier build, in which this charge is stable for some Fermi levels. That leaves out states whose carrier spreads into the host's bands. Such a search misses a lower form in about 4% of cases. r²SCAN relaxed that start, and moved the light atom (N#1) by ±0.02 Å along three axes. The other force constants began as the perfect supercell's in r²SCAN, with guessed springs for new bonds. Those that a local mode needs were then calculated, by further moves along it, until at least 95% of it lay along calculated moves. That analysis is by our own code. To compare methods, the screened hybrid HSE06 and the GGAs PBEsol and RPBE were each set to relax the defect in that cell, and to move it there along the highest of those modes, up to three (only the highest of a degenerate set), allowing for a small change in their shape. All keep that one lattice. Each method's own would change its values. There is no dispersion term, spin–orbit coupling, temperature or zero-point expansion of the lattice.", "lab_check": "For modes of heavier atoms, r²SCAN passed a check against 45 measured lines in semiconductors, with none in an oxide. It found no mode for one. Its harmonic values of the rest were 2.0% off on average and 9% at worst, and its changes between defects in one host were 8% off, with the right sign in 269 of the 270 that were over 3%. HSE06 was about 2% off, and PBEsol and RPBE 3 to 4% too low. Over both H and heavier atoms, 45 isotope shifts were 4.6% off. Most of the measured lines were read in abstracts, reviews and tables, and no mode in a gap of the host's bands was among them.", "known_error": "In 95 defects in oxides, nitrides and other crystals with wide gaps, a cell of about twice this size changed local modes by 0.5% on average and 2.6% at most, but for one that relaxed otherwise. A 2×2×2 k-mesh changed those of about 120 defects by 0.2% on average and 3% at most. Harder PAW files at 950 eV changed 115 defects' modes by 0.5% on average and 7% at most. Moving every atom changed three defects' by at most 0.2%. A mode near a band's edge can count as local in one cell and not in another, and one can be missed if it's weakly localised, above all in a gap, or if it lies mostly on a displaced neighbour. Under 1,000 cm⁻¹ HSE06's values, which come from its forces, are now and then rough. ", "definitions": "A local mode here lies outside the perfect crystal's phonon bands (over 1% above their top, or in a gap and 2.5% clear of them), and has at least 30% of its kinetic energy on the light atoms and their neighbours. The defect's other atoms may have modes of their own, which are given apart, and only where they were calculated and lie over 2% above the bands. The point group is that of the atoms within about 3 Å of the defect, to 0.05 Å. Modes that it makes degenerate are given as one, at their mean, since the cell's shape and its k-points can split them, and can lower the point group too. Wavenumbers are harmonic unless they're called anharmonic, and are for each element's commonest isotope. Whether a mode shows in infrared absorption or Raman scattering isn't calculated. A light atom's force constants and own wavenumbers are with every other atom held, along its three principal axes, and aren't lines of a spectrum. Its quartiles are those of the wavenumbers among which its kinetic energy along that axis is shared once all atoms move. Inside the host's bands these are rough, since they rest mostly on the perfect crystal's force constants, and are no sharp lines. A small v is a vacancy.", "notes": ["The perfect host's force constants were calculated with the PAW file In_d_GW in place of In_d."], "structure_in_r²SCAN": {"shape": "One Zn lies 0.48 Å from a 6-fold site of In, with 5 O at 1.98 to 2.39 Å and 1 N at 2.15 Å. One N lies 0.98 Å from a 4-fold site of O, with 1 O at 1.26 Å and 1 Zn at 2.15 Å. Those two atoms are 2.15 Å apart. Of the host's other atoms, these have drawn apart: In–O from 2.23 to 3.07 Å.", "point_group": "C1", "atoms_Å": {"N#1": "0.000 0.000 0.000", "O#2": "0.167 0.847 -0.922", "Zn#3": "-2.094 0.317 -0.345"}, "largest_force_left_eV/Å": 0.008}, "electrons_in_r²SCAN": {"net_spin_μB": 2, "moments_in_the_atoms'_spheres_μB": {"N#1": 0.89, "O#2": 0.49}, "least_gap_within_one_spin_at_the_k_point_eV": 2.02, "energies_of_other_net_spins_above_it_unrelaxed_eV": {"0 μB, with every electron paired (opposed spins weren't tried, and may lie lower)": 1.1, "4 μB": 2.38}}, "top_of_the_host's_phonon_bands_in_r²SCAN": "628 cm⁻¹, from the force constants of a perfect cell of 160 sites. Those lack the long-range field of the longest longitudinal optical waves, which may lie higher, or in a gap. Without that field a gap among the optical bands can also close, and a mode in it then isn't listed.", "local_modes": [{"r²SCAN_wavenumber_cm⁻¹": 1384, "degeneracy": 1, "lies": "120% above the host's phonon bands", "motion": "It mainly stretches O#2–N#1.", "shares_of_its_kinetic_energy": {"N#1": 0.53, "O#2": 0.47}, "moves_for_a_longest_of_1": {"N#1": "-0.14 -0.67 0.73", "O#2": "0.15 0.58 -0.63"}, "changes_of_bonds_with_those_moves": {"N#1–O#2": 1.87}, "direction_of_N#1's_move": "8° from a ⟨110⟩ direction", "isotopes_in_r²SCAN": [{"change": "¹⁵N in place of ¹⁴N at N#1", "wavenumber_cm⁻¹": 1360, "shift_cm⁻¹": -24.7}, {"change": "¹⁸O in place of ¹⁶O at O#2", "wavenumber_cm⁻¹": 1348, "shift_cm⁻¹": -36.4}], "by_method_cm⁻¹": {"r²SCAN": 1384, "HSE06": 1502, "PBEsol": 1377, "RPBE": 1343}, "methods'_range_as_%_of_their_mean": 11.3}], "light_atoms_in_r²SCAN": [{"atom": "N#1", "neighbours_Å": {"O#2": 1.263, "Zn#3": 2.145}, "angle_between_them_°": 85, "principal_axes": [{"axis": "-0.15 -0.67 0.73", "force_constant_eV/Å²": 53.1, "own_wavenumber_cm⁻¹": 1016, "quartiles_cm⁻¹": [120, 1380, 1380]}, {"axis": "-0.99 0.12 -0.09", "force_constant_eV/Å²": 4.41, "own_wavenumber_cm⁻¹": 293, "quartiles_cm⁻¹": [280, 290, 300]}, {"axis": "0.02 0.73 0.68", "force_constant_eV/Å²": 2.18, "own_wavenumber_cm⁻¹": 206, "quartiles_cm⁻¹": [170, 190, 200]}]}], "bonds_by_method_Å": {"N#1–O#2": {"r²SCAN": 1.263, "HSE06": 1.246, "PBEsol": 1.26, "RPBE": 1.272}}, "host_crystal": {"primitive_cell_Å": ["5.0785 5.0785 5.0785", "5.0785 -5.0785 -5.0785", "-5.0785 5.0785 -5.0785"], "supercell_matrices": {"80 sites": [[1, 0, 1], [0, 1, 1], [-1, -1, 0]]}}, "run_times": ["r²SCAN relaxation, force constants and local modes, in VASP, in the small cell (80 atoms): 4,563 s on 16 vCPUs (AMD EPYC).", "HSE06 relaxation and displacements, in VASP, in the small cell (80 atoms): 4,328 s on 32 vCPUs (AMD EPYC).", "PBEsol relaxation and displacements, in VASP, in the small cell (80 atoms): 1,485 s on 16 vCPUs (Intel Xeon).", "RPBE relaxation and displacements, in VASP, in the small cell (80 atoms): 1,103 s on 16 vCPUs (AMD EPYC).", "r²SCAN single point at another spin, in VASP, in the small cell, 2 runs (80 atoms): 364 to 424 s each on 16 vCPUs (AMD EPYC)."]}